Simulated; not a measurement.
{"series": "Tensile strength of grain boundaries of Pt (fcc) with Au", "what_changes": "the boundary, and with it the coverage", "about": "These values are gathered from the members' own records, and the series may have further members that aren't given here. A pair of members is compared in the methods that have both. The methods disagree on it if two put it in opposite orders, each by more than any stated margin, and it's otherwise too close to tell if one is within that margin. Signs are counted likewise. A percentage is null where the mean size is within the margin. Agreement between methods doesn't show that they're right.", "quantities": [{"quantity": "the ideal tensile strength, in GPa", "methods_and_checks": ["Plane-wave PAW DFT in VASP 6.6.1 (our patched build, which its runs name), at 0 K, without vibrations or spin–orbit coupling. A periodic bicrystal is stretched along its boundaries' normal, with its width held at the bulk's and no shear strain, and its atoms are relaxed at each step. The strength is the highest normal stress on that path. r²SCAN, PBEsol and RPBE each have a path of their own, on their own lattice and with their own random shaking. The cell is too small for a crack or a dislocation to start locally, so this is an ideal strength, far above a real one. In our tests, other shaking and a finer k-mesh changed 15 strengths of six boundaries by a median 2%, but one by over 10% (Cu with Bi), and moved Cu's stresses before the peak by up to 9% of its strength, and Al's by about 5%. Merely rerunning an Ir boundary that rearranges changed its strength by up to 12%. Doubling the cell's narrow side lowered the strength of Mo's Σ5 (310) by 11%, and made the Σ3 (111) of Mo and W give way sooner too, but didn't change that of NiAl's Σ5 (310). A second code, our DFT code, with the unstretched cell's height and shear relaxed, gave seven r²SCAN strengths from 5% lower to 0.5% higher. This sort passed its lab check, of the sign of a guest's effect in metals, but with no margin. By the median of two or three boundaries, r²SCAN had the right sign for 36 of 37 pairs of guest and metal that mechanical tests find embrittled, and for 4 of 6 that they find strengthened. Three of those six changes are within 2% of zero, and it wrongly has Th weaken Ir by about 30%. Two more pairs had too few values. Most of the measurements are loose, and the strengths' sizes are unchecked."], "members": [{"member": "Σ5 (210)[001] symmetric tilt boundary, at 1.4 atoms per nm²"}, {"member": "Σ5 (310)[001] symmetric tilt boundary, at 1.4 atoms per nm²"}, {"member": "Σ9 (221)[1-10] symmetric tilt boundary, at 2.1 atoms per nm²"}]}, {"quantity": "its change from that of the clean boundary, in per cent", "methods_and_checks": ["Plane-wave PAW DFT in VASP 6.6.1 (our patched build, which its runs name), at 0 K, without vibrations or spin–orbit coupling. A periodic bicrystal is stretched along its boundaries' normal, with its width held at the bulk's and no shear strain, and its atoms are relaxed at each step. The strength is the highest normal stress on that path. r²SCAN, PBEsol and RPBE each have a path of their own, on their own lattice and with their own random shaking. The cell is too small for a crack or a dislocation to start locally, so this is an ideal strength, far above a real one. In our tests, other shaking and a finer k-mesh changed 15 strengths of six boundaries by a median 2%, but one by over 10% (Cu with Bi), and moved Cu's stresses before the peak by up to 9% of its strength, and Al's by about 5%. Merely rerunning an Ir boundary that rearranges changed its strength by up to 12%. Doubling the cell's narrow side lowered the strength of Mo's Σ5 (310) by 11%, and made the Σ3 (111) of Mo and W give way sooner too, but didn't change that of NiAl's Σ5 (310). A second code, our DFT code, with the unstretched cell's height and shear relaxed, gave seven r²SCAN strengths from 5% lower to 0.5% higher. This sort passed its lab check, of the sign of a guest's effect in metals, but with no margin. By the median of two or three boundaries, r²SCAN had the right sign for 36 of 37 pairs of guest and metal that mechanical tests find embrittled, and for 4 of 6 that they find strengthened. Three of those six changes are within 2% of zero, and it wrongly has Th weaken Ir by about 30%. Two more pairs had too few values. Most of the measurements are loose, and the strengths' sizes are unchecked."], "members": [{"member": "Σ5 (210)[001] symmetric tilt boundary, at 1.4 atoms per nm²"}, {"member": "Σ5 (310)[001] symmetric tilt boundary, at 1.4 atoms per nm²"}, {"member": "Σ9 (221)[1-10] symmetric tilt boundary, at 2.1 atoms per nm²"}]}]}